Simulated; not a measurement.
{"property": "how strain changes a point defect's energies", "host": "wurtzite GaN", "formula": "GaN", "defect": "In on a site of Ga paired with an interstitial H", "symbol": "In_Ga–H_i", "method": "Plane-wave PAW DFT, in a supercell of 156 sites with one k-point away from Γ, Gaussian smearing of 0.01 eV and no symmetry, at 0 K and without vibrations, dispersion or spin–orbit coupling. Each charge starts from its own lowest site, structure and spin, which a search of many sites, rebonded shapes and random moves had found in r²SCAN and HSE06, without strain and with an older build. HSE06 relaxed the atoms to 0.005 eV/Å without strain, and to 0.01 at each strain of the series. DD-r²SCAN and r²SCAN each moved the atoms again, without strain. Each method has its own lattice and elastic constants, and its cutoff's middle is 510 eV in HSE06, 570 eV in DD-r²SCAN and 570 eV in r²SCAN. DD-r²SCAN is a dielectric-dependent global hybrid on r²SCAN, whose 18.4% of exact exchange is the inverse of r²SCAN's optical permittivity. G₀W₀ gives only the slope of the host's gap, on r²SCAN's orbitals and lattice and among 6×6×2 k-points, and warned that its gap or screening isn't converged. Each relaxed cell was searched for lower electronic states. A strained one starts from the unstrained structure and magnetic order, so another form may come lower under strain. Dipoles come from the stress less the perfect supercell's, averaged over the defect's own symmetry. Charged formation energies have Kumagai and Oba's correction, with r²SCAN's static permittivity and its slope in the strain. Their dipoles take the band edge's own slope, in place of the program's estimated offset.", "known_error": "Against measurements, and as a share of their mean size, HSE06 missed the volumes of 12 dopants in Si, Ge, GaAs and diamond by 20% on average, the pressure shifts of 16 levels in Si, Ge, GaAs and InP by 19%, and the traceless dipoles of 6 defects in Si and diamond by 26%, with every clear sign right. Most of those levels' shifts are largely the band's own. No other host was checked, and so no oxide or nitride.", "definitions": "Strain and stress are positive in tension. The conventional cell's a lies along x and its b in the plane of x and y, and tensors are listed as xx, yy, zz, yz, xz and xy. The elastic dipole is minus the formation energy's slope in the strain, with the atoms' chemical potentials fixed. The relaxation volume is that energy's slope in the pressure, where 1 Å³ is 6.24 meV/GPa. It's the crystal's change of volume at a fixed number of sites. An atom's listed neighbours are only its nearest, and may leave out bonds that are over about a tenth longer. A charged defect's values depend on where its electrons go, and have the Fermi level tied to the valence band's top unless they name the conduction band. Where a strain splits either edge, dipoles and slopes take its mean, while the series takes the highest valence state and the lowest conduction one. Under biaxial strain the crystal is a film on the named plane with a free face, and under uniaxial stress a bar along the named direction with free sides, both by linear elasticity. Slopes are for the printed orientation under each equivalent plane or direction. The series takes at each sign the one that lowers the energy most, as if the defect could turn. Each charge is oriented and turned by itself, so the difference of two charges' printed slopes needn't be a level's. The values hold only for the printed form and its copies under the host's symmetry. Any form on an unlike site or along an unlike bond (basal instead of along c, or the reverse) wasn't strained, though it can lie close in energy and have slopes of the other sign.", "notes": [], "host_crystal": {"space_group": "P6_3mc", "a_b_c_Å": {"HSE06": [3.185, 3.185, 5.178], "DD-r²SCAN": [3.171, 3.171, 5.157], "r²SCAN": [3.184, 3.184, 5.184]}, "volume_per_atom_Å3": {"HSE06": 11.37, "DD-r²SCAN": 11.23, "r²SCAN": 11.38}, "bulk_modulus_GPa": {"HSE06": 199, "DD-r²SCAN": 209, "r²SCAN": 196}, "elastic_constants_in_HSE06_GPa": {"C11": 368, "C12": 134, "C13": 96, "C33": 402, "C44": 101, "C66": 117}, "band_gap_eV": {"HSE06": 3.22, "DD-r²SCAN": 3.81, "r²SCAN": 2.37}, "gap_under_pressure_meV_per_GPa": {"HSE06": 38.6, "DD-r²SCAN": 37.6, "r²SCAN": 35.7, "G₀W₀": 46.2}, "dipole_to_add_per_unit_charge_for_the_conduction_band_in_HSE06_eV": [5.9, 5.9, 11.2, 0.0, 0.0, 0.0]}, "states": [{"charge": 1, "net_spin_μB": 0, "structure_in_HSE06": {"point_group_within_0.1_Å": "m", "in_words": "One In has 4 N at 2.08 to 2.24 Å, and lies on a site of Ga, which in the perfect crystal has 4 neighbours at a mean 1.95 Å. One H lies between the sites, with 1 N at 1.02 Å.", "nearest_atoms_Å": ["H 1.34 -0.77 -0.51", "In -1.34 0.77 0.51", "N 0.49 -0.28 -0.21", "N -3.03 -0.23 -0.17", "N -1.31 2.74 -0.17", "N -1.31 0.76 2.60"]}, "Bader_charges_and_volumes_in_HSE06": "In +1.64 e and 13.8 Å³; H +0.39 e and 2.1 Å³; the perfect host's Ga +1.69 e and 9.1 Å³; the perfect host's N -1.69 e and 13.7 Å³", "elastic_dipole_eV": {"HSE06": [12.2, 14.6, 12.1, -0.8, 1.4, 2.1], "DD-r²SCAN": [12.9, 15.3, 12.6, -0.8, 1.4, 2.1], "r²SCAN": [12.8, 15.1, 12.4, -0.8, 1.4, 2.0]}, "relaxation_volume_Å3": {"HSE06": 10.5, "DD-r²SCAN": 10.4, "r²SCAN": 11.0}, "relaxation_volume_with_the_Fermi_level_at_the_conduction_band_Å3": {"HSE06": 16.6, "DD-r²SCAN": 16.4, "r²SCAN": 16.7}, "slopes_of_the_formation_energy": {"meV_per_%_of_biaxial_strain": {"(0 0 1)": {"HSE06": -210, "DD-r²SCAN": -220, "r²SCAN": -221}}, "meV_per_%_of_strain_under_uniaxial_stress": {"[1 0 0], [0 1 0]": {"HSE06": -55, "DD-r²SCAN": -58, "r²SCAN": -59}, "[1 1 0]": {"HSE06": -103, "DD-r²SCAN": -106, "r²SCAN": -105}}}}, {"charge": -1, "net_spin_μB": 0, "structure_in_HSE06": {"point_group_within_0.1_Å": "m", "in_words": "One H lies between the sites, with 2 Ga at 1.85 Å and 1 In at 1.93 Å. One In has 1 H at 1.93 Å and 4 N at 2.13 to 2.15 Å, and lies on a site of Ga, which in the perfect crystal has 4 neighbours at a mean 1.95 Å.", "nearest_atoms_Å": ["H 0.78 0.45 0.34", "In -0.78 -0.45 -0.34", "Ga 2.27 -0.43 -0.31", "Ga 0.77 2.18 -0.31", "N 0.88 -1.55 -1.09", "N -0.91 1.54 -1.09", "N -2.54 -1.46 -1.02", "N -0.89 -0.51 1.81"]}, "Bader_charges_and_volumes_in_HSE06": "H -0.57 e and 5.0 Å³; In +1.61 e and 13.0 Å³", "elastic_dipole_eV": {"HSE06": [12.2, 11.8, 17.5, 0.2, 0.3, 0.4], "DD-r²SCAN": [12.7, 12.2, 18.3, 0.2, 0.3, 0.4], "r²SCAN": [12.0, 11.5, 17.7, 0.2, 0.3, 0.4]}, "relaxation_volume_Å3": {"HSE06": 11.2, "DD-r²SCAN": 11.1, "r²SCAN": 11.2}, "relaxation_volume_with_the_Fermi_level_at_the_conduction_band_Å3": {"HSE06": 5.0, "DD-r²SCAN": 5.0, "r²SCAN": 5.5}, "slopes_of_the_formation_energy": {"meV_per_%_of_biaxial_strain": {"(0 0 1)": {"HSE06": -156, "DD-r²SCAN": -160, "r²SCAN": -152}}, "meV_per_%_of_strain_under_uniaxial_stress": {"[1 0 0], [1 1 0]": {"HSE06": -56, "DD-r²SCAN": -57, "r²SCAN": -54}, "[0 1 0]": {"HSE06": -47, "DD-r²SCAN": -47, "r²SCAN": -45}}}}], "levels": [{"transition": "(+1/-1)", "above_the_valence_band_eV": {"HSE06": 2.83, "DD-r²SCAN": 3.04, "r²SCAN": 2.22}, "growth_of_its_distance_from_the_valence_band_meV_per_GPa": {"HSE06": 2, "DD-r²SCAN": 2, "r²SCAN": 1}, "growth_of_its_distance_from_the_conduction_band_meV_per_GPa": {"HSE06": 36, "DD-r²SCAN": 36, "r²SCAN": 35}}], "agreement_of_the_methods": "Each of the defect's volumes and slopes has 3 methods. Of the 11 that aren't close to zero, they agree on every sign, and their range is a median 5% of the largest size. They agree on the order of the charges' volumes.", "series_in_HSE06": {"hydrostatic_pressure": {"volume_change_%": [-1.5, 0.0, 1.5], "pressure_GPa": [3.09, 0.0, -2.88], "band_gap_eV": [3.341, 3.225, 3.11], "charge_+1": {"change_in_formation_energy_meV": [197, 0, -191], "the_same_at_the_conduction_band_meV": [313, 0, -306], "mean_distance_from_In_to_its_4_nearest_N_Å": [2.11, 2.12, 2.13], "mean_distance_from_H_to_its_1_nearest_N_Å": [1.025, 1.025, 1.026]}, "charge_-1": {"change_in_formation_energy_meV": [211, 0, -206], "mean_distance_from_H_to_its_2_nearest_Ga_Å": [1.844, 1.85, 1.855], "mean_distance_from_In_to_its_1_nearest_H_Å": [1.923, 1.929, 1.934]}, "(+1/-1)_above_the_valence_band_eV": [2.84, 2.833, 2.826]}, "biaxial_strain_on_(0 0 1)": {"strain_%": [-2.0, -1.0, 0.0, 1.0, 2.0], "stress_GPa": [-9.77, -4.71, 0.0, 4.37, 8.4], "volume_change_per_unit_strain": 1.52, "band_gap_eV": [3.321, 3.282, 3.225, 3.094, 2.944], "rise_of_the_valence_top_beyond_its_mean_slope_meV": [15, 4, 0, 62, 137], "charge_+1": {"change_in_formation_energy_meV": [429, 212, 0, -148, -285], "the_same_at_the_conduction_band_meV": [525, 269, 0, -279, -566], "mean_distance_from_In_to_its_4_nearest_N_Å": [2.099, 2.109, 2.12, 2.132, 2.144], "mean_distance_from_H_to_its_1_nearest_N_Å": [1.024, 1.025, 1.025, 1.026, 1.026]}, "charge_-1": {"change_in_formation_energy_meV": [299, 153, 0, -218, -446], "mean_distance_from_H_to_its_2_nearest_Ga_Å": [1.822, 1.836, 1.85, 1.862, 1.875], "mean_distance_from_In_to_its_1_nearest_H_Å": [1.908, 1.919, 1.929, 1.938, 1.948]}, "(+1/-1)_above_the_valence_band_eV": [2.768, 2.803, 2.833, 2.798, 2.752]}, "uniaxial_stress_along_[1 0 0]_unless_another_is_named": {"strain_%": [-1.0, 0.0, 1.0], "stress_GPa": [-3.15, 0.0, 3.02], "volume_change_per_unit_strain": 0.52, "band_gap_eV": [3.206, 3.225, 3.166], "rise_of_the_valence_top_beyond_its_mean_slope_meV": [39, 0, 36], "charge_+1": {"direction": ["[1 0 0]", null, "[1 1 0]"], "change_in_formation_energy_meV": [92, 0, -69], "the_same_at_the_conduction_band_meV": [73, 0, -128], "mean_distance_from_In_to_its_4_nearest_N_Å": [2.116, 2.12, 2.123], "mean_distance_from_H_to_its_1_nearest_N_Å": [1.025, 1.025, 1.025]}, "charge_-1": {"direction": ["[0 1 0]", null, "[1 0 0]"], "change_in_formation_energy_meV": [8, 0, -92], "mean_distance_from_H_to_its_2_nearest_Ga_Å": [1.837, 1.85, 1.85], "mean_distance_from_In_to_its_1_nearest_H_Å": [1.937, 1.929, 1.938]}, "(+1/-1)_above_the_valence_band_eV": [2.791, 2.833, 2.821]}}, "run_times": ["HSE06 relaxation and search for lower states of the perfect supercell, in the DFT code (156 atoms): 30 s on one H200.", "HSE06 relaxation and search for lower states, in the DFT code, 2 runs (157 atoms): 30 to 31 s each on one H100.", "HSE06 relaxations and searches for lower states under strain of the perfect supercell, in the DFT code, 4 runs (156 atoms): 46 to 88 s each on one H200.", "HSE06 relaxations and searches for lower states under strain of the perfect supercell, in the DFT code (156 atoms): 52 s on one H100.", "HSE06 relaxations and searches for lower states under strain, in the DFT code, 2 runs (157 atoms): 181 to 263 s each on one H100.", "DD-r²SCAN relaxation and search for lower states of the perfect supercell, in the DFT code (156 atoms): 40 s on one H200.", "DD-r²SCAN relaxation and search for lower states, in the DFT code, 2 runs (157 atoms): 38 to 39 s each on one H100.", "r²SCAN relaxation and search for lower states of the perfect supercell, in the DFT code (156 atoms): 181 s on 8 vCPUs (AMD EPYC).", "r²SCAN relaxation and search for lower states, in the DFT code, 2 runs (157 atoms): 171 to 181 s each on 8 vCPUs (AMD EPYC 9755)."]}